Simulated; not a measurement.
{"material": "Pnma Cd₂GeAs₄(001) on R-3m SrCeN₂(10-14)", "family": "junctions of semiconductors and insulators", "design": {"substrate": "SrCeN2", "film": "Cd2GeAs4", "fit": 1}, "method": "One abrupt interface between two stoichiometric slabs in vacuum, at 0 K, with the film strained to the substrate. Indices are on the axes of each space group's standard setting. Each crystal was relaxed beforehand in r²SCAN+rVV10 in VASP. The learned potential PET-MAD ranked its faces and endings, and with D3 chose the arrangement, and but for magnetic metals and some other magnets set the film's thinning and inner displacements and each slab's far face, which DFT holds as they are. r²SCAN+rVV10 in our DFT code (PAW, 480 eV, dipole correction) relaxed up to 6 Å on each side of the interface, and the same atoms of each slab alone, for up to three pairs of endings. The values are those of the pair with the highest work of separation less the cost of its two cuts, which is the potential's less what the bare slabs gain in DFT. Band edges are those of the unstrained bulk crystals in HSE06, plus any spin–orbit shift, lined up by the atoms' potentials in each slab's middle, and followed to the interface along any field there. The spin–orbit shifts of SrCeN₂ and Cd₂GeAs₄ are from r²SCAN in VASP.", "check_against_measurements": {"summary": "The valence offsets were compared with published measurements on 103 pairs, whatever face was measured, and the conduction offsets on 40, many of them derived from measured gaps. They were 0.91 and 0.93 eV off (root mean square). Half of the valence offsets were within 0.38 eV, but 19 missed by over 1 eV, and the worst by 3.9 eV. Sorted afterwards, those with a face that is said to be made neutral by a partly filled plane, or with a warning of a field, did no better than predicting no change, and those with a gap of over 6 eV were about 1.2 eV off. The work and the dipole are unchecked. About a fifth of the library was added after this comparison: most of its magnets, ordered alloys and semimetals, every crystal of over 24 atoms, and those with Pr, Nd or a noble gas.", "properties": {"valence offset": {"bar": "missed, with a mean error in a change of 0.92 eV, against a bar of 0.35 and 1.76 for predicting no change", "least_change_taken_as_resolved": "0.95 eV"}, "conduction offset": {"bar": "missed, with a mean error in a change of 0.70 eV, against a bar of 0.35 and 1.42 for predicting no change", "least_change_taken_as_resolved": "0.95 eV"}}}, "known_limit": "Our DFT code often warns that a k-mesh, which is shifted off Γ, lacks the crystal's symmetry. For 107 bulk crystals with that warning, the HSE06 gaps were within 0.1 eV of VASP's. Its effect on the slabs is untested.", "warnings": ["Only those faces of Cd₂GeAs₄ that have small cells were tried, so it may have one of lower energy.", "Nothing tests how far the two crystals would react in time, or whether this interface could be grown. Other faces, endings or oxygen contents can give very different values."], "caution": "Some of these results are doubtful; see the notes after them.", "substrate": {"formula": "SrCeN2", "space_group": "R-3m", "lattice_lengths_A": [3.631, 3.631, 17.903], "face": "(10-14)", "cells_in_the_ending": 1, "outer_planes_before_relaxing": "SrCeN₂, SrCeN₂ at 2.7 Å", "on_the_relaxed_bare_face": "each element's outermost atom lies at a depth of 0.0 Å for Sr, 0.1 Å for N and 0.1 Å for Ce", "hse06_gap_eV": 1.97, "r2scan_rvv10_gap_without_spin_orbit_coupling_eV": 1.41, "spin_orbit_coupling_included": true, "bare_ionisation_energy_eV": 3.58, "bare_electron_affinity_eV": 1.61}, "film": {"formula": "Cd2GeAs4", "space_group": "Pnma", "lattice_lengths_A": [7.23, 7.416, 12.73], "face": "(001)", "cells_in_the_ending": 1, "outer_planes_before_relaxing": "As₂, Cd₂ at 0.6 Å, GeAs at 1.2 Å, As at 1.7 Å", "on_the_relaxed_bare_face": "each element's outermost atom lies at a depth of 0.0 Å for As, 1.2 Å for Cd and 1.3 Å for Ge", "note": "The lattice lengths are the unstrained crystal's, and the bare levels the strained film's.", "hse06_gap_eV": 0.73, "r2scan_rvv10_gap_without_spin_orbit_coupling_eV": 0.57, "spin_orbit_coupling_included": true, "bare_ionisation_energy_eV": 4.79, "bare_electron_affinity_eV": 4.06}, "fit": "1 cell of Cd₂GeAs₄(001) on 2 of SrCeN₂(10-14), with [100] along [1-210], in 53.0 Å² and 128 atoms; the film is strained by +0.4% and −1.7% in the plane and +0.9% along its normal", "values": {"valence_offset_eV": 1.27, "conduction_offset_eV": 0.03, "work_of_separation_J_per_m2": 0.7, "shortest_distance_across_A": 1.88, "interface_dipole_eV": 2.48, "alignment": "between types I and II, as the two conduction edges are nearly level"}, "standard_errors": {}, "definitions": {"valence_offset_eV": "The film's valence edge less the substrate's.", "conduction_offset_eV": "The film's conduction edge less the substrate's.", "work_of_separation_J_per_m2": "The energy to part the interface into two relaxed slabs, with the film still strained.", "shortest_distance_across_A": "The shortest distance between an atom of the substrate and one of the film.", "interface_dipole_eV": "How far joining raises the film's levels against the substrate's, from where a common vacuum level puts them."}, "search": ["the learned potential PET-MAD, with D3's dispersion, relaxed 32 placings, and has a work of separation of 0.82 J/m² for this one", "SrCeN₂ ends, before relaxing and in one cell of its face, in SrCeN₂, SrCeN₂ at 2.7 Å", "Cd₂GeAs₄ ends, before relaxing and in one cell of its face, in As₂, Cd₂ at 0.6 Å, GeAs at 1.2 Å, As at 1.7 Å"], "other_endings": [], "bonding": "shortest distance across 1.88 Å (As–N, the film's atom first); contacts within 1.17 times their covalent radii and 0.7 Å of both atoms' shortest: As–N 1.9 per nm² at 1.88 Å, Cd–N 1.9 per nm² at 2.35 Å, As–Sr 3.8 per nm² at 3.15–3.53 Å, As–Ce 3.8 per nm² at 3.40–3.63 Å, Ge–Sr 1.9 per nm² at 3.47 Å, Cd–Ce 3.8 per nm² at 3.53–3.60 Å, Cd–Sr 1.9 per nm² at 3.75 Å", "structure": {"cell_A": [[7.263, 0.0, 0.0], [0.0, 7.294, 0.0], [0.0, 0.0, 60.48]], "symbols": "N Sr Ce N N Sr Ce N N Sr Ce N N Sr Ce N N Sr Ce N N Sr Ce N N Sr Ce N N Sr Ce N N Sr Ce N N Sr Ce N N Sr Ce N N Sr Ce N N Sr Ce N N Sr Ce N N Sr Ce N N Sr Ce N N Sr Ce N N Sr Ce N As As Cd Cd Ge As As As As Ge Cd Cd As As As As Cd Cd Ge As As As As Ge Cd Cd As As As As Cd Cd Ge As As As As Ge Cd Cd As As As As Cd Cd Ge As As As As Ge Cd Cd As As", "substrate_atoms": 72, "positions_from_the_learned_potential_A": [[1.81, 2.22, 7.07], [3.63, 0.12, 6.95], [3.64, 3.73, 7.11], [1.8, 5.39, 7.27], [3.64, 3.94, 9.41], [1.82, 1.91, 9.61], [1.81, 5.59, 9.57], [3.63, 7.19, 9.71], [1.82, 5.77, 12.01], [3.63, 3.74, 12.15], [3.63, 0.09, 12.15], [1.82, 1.71, 12.3], [3.63, 0.28, 14.58], [1.82, 5.55, 14.72], [1.82, 1.9, 14.72], [3.63, 3.52, 14.87], [1.82, 2.09, 17.15], [3.63, 0.06, 17.3], [3.63, 3.71, 17.3], [1.82, 5.32, 17.44], [3.63, 3.9, 19.73], [1.82, 1.87, 19.87], [1.82, 5.52, 19.87], [3.63, 7.13, 20.02], [1.82, 5.71, 22.3], [3.63, 3.68, 22.44], [3.63, 0.03, 22.44], [1.82, 1.65, 22.59], [3.63, 0.23, 24.89], [1.83, 5.52, 25.02], [1.84, 1.82, 24.99], [3.55, 3.53, 25.18], [1.83, 2.01, 27.42], [0.11, 0.0, 27.56], [0.0, 3.53, 27.47], [1.8, 5.2, 27.63], [5.44, 2.22, 7.07], [7.26, 0.12, 6.95], [0.01, 3.73, 7.11], [5.43, 5.39, 7.27], [0.01, 3.94, 9.41], [5.45, 1.91, 9.61], [5.45, 5.59, 9.57], [7.26, 7.19, 9.71], [5.45, 5.77, 12.01], [7.26, 3.74, 12.15], [7.26, 0.09, 12.15], [5.45, 1.71, 12.3], [7.26, 0.28, 14.58], [5.45, 5.55, 14.72], [5.45, 1.9, 14.72], [7.26, 3.52, 14.87], [5.45, 2.09, 17.15], [7.26, 0.06, 17.3], [7.26, 3.71, 17.3], [5.45, 5.32, 17.44], [7.26, 3.9, 19.73], [5.45, 1.87, 19.87], [5.45, 5.52, 19.87], [7.26, 7.13, 20.02], [5.45, 5.71, 22.3], [7.26, 3.68, 22.44], [7.26, 0.03, 22.44], [5.45, 1.65, 22.59], [0.01, 0.23, 24.91], [5.44, 5.54, 25.04], [5.43, 1.86, 24.96], [0.02, 3.51, 25.21], [5.35, 2.23, 27.12], [3.73, 0.14, 27.86], [3.59, 3.65, 27.52], [5.43, 5.43, 27.76], [2.08, 5.31, 53.53], [2.08, 1.79, 53.52], [4.43, 1.71, 52.38], [4.43, 5.38, 52.4], [1.34, 7.2, 52.19], [1.05, 3.55, 52.18], [6.21, 7.19, 51.62], [4.7, 3.55, 50.46], [2.6, 7.19, 50.06], [2.32, 3.55, 50.06], [6.13, 1.54, 49.41], [6.12, 5.56, 49.41], [1.45, 5.44, 48.83], [1.45, 1.65, 48.83], [5.09, 5.43, 46.95], [5.1, 1.66, 46.96], [2.47, 1.6, 46.39], [2.47, 5.49, 46.38], [6.01, 3.55, 45.72], [6.24, 7.19, 45.71], [1.09, 3.54, 45.16], [2.5, 7.19, 44.24], [4.61, 3.54, 43.68], [4.84, 7.19, 43.67], [1.11, 1.84, 43.01], [1.11, 5.25, 43.01], [5.75, 5.3, 42.45], [5.75, 1.79, 42.44], [2.12, 5.3, 40.53], [2.13, 1.79, 40.54], [4.75, 1.85, 39.97], [4.74, 5.25, 39.97], [1.21, 7.19, 39.3], [0.97, 3.54, 39.29], [6.13, 7.19, 38.74], [4.72, 3.55, 37.82], [2.61, 7.19, 37.26], [2.37, 3.55, 37.26], [6.11, 1.6, 36.6], [6.1, 5.49, 36.59], [1.46, 5.43, 36.02], [1.46, 1.66, 36.03], [5.01, 5.26, 34.19], [5.14, 1.53, 34.07], [2.51, 1.68, 33.57], [2.43, 5.56, 33.57], [6.02, 3.47, 32.86], [6.34, 6.94, 33.07], [1.16, 3.63, 32.3], [2.6, 7.19, 31.26], [4.73, 3.32, 30.67], [5.02, 7.04, 31.07], [1.69, 2.11, 30.07], [1.58, 5.12, 29.93], [5.89, 5.26, 29.56], [6.21, 1.51, 29.98]], "relaxed_positions_A": [[1.81, 2.22, 7.07], [3.63, 0.12, 6.95], [3.64, 3.73, 7.11], [1.8, 5.39, 7.27], [3.64, 3.94, 9.41], [1.82, 1.91, 9.61], [1.81, 5.59, 9.57], [3.63, 7.19, 9.71], [1.82, 5.77, 12.01], [3.63, 3.74, 12.15], [3.63, 0.09, 12.15], [1.82, 1.71, 12.3], [3.63, 0.28, 14.58], [1.82, 5.55, 14.72], [1.82, 1.9, 14.72], [3.63, 3.52, 14.87], [1.82, 2.09, 17.15], [3.63, 0.06, 17.3], [3.63, 3.71, 17.3], [1.82, 5.32, 17.44], [3.63, 3.9, 19.73], [1.82, 1.87, 19.87], [1.82, 5.52, 19.87], [3.63, 7.13, 20.02], [1.82, 5.71, 22.3], [3.63, 3.68, 22.44], [3.63, 0.03, 22.44], [1.82, 1.65, 22.59], [3.64, 0.21, 24.83], [1.83, 5.52, 25.04], [1.83, 1.81, 24.97], [3.6, 3.54, 25.23], [1.81, 2.01, 27.23], [0.1, 0.03, 27.64], [0.05, 3.5, 27.5], [1.82, 5.23, 27.61], [5.44, 2.22, 7.07], [7.26, 0.12, 6.95], [0.01, 3.73, 7.11], [5.43, 5.39, 7.27], [0.01, 3.94, 9.41], [5.45, 1.91, 9.61], [5.45, 5.59, 9.57], [7.26, 7.19, 9.71], [5.45, 5.77, 12.01], [7.26, 3.74, 12.15], [7.26, 0.09, 12.15], [5.45, 1.71, 12.3], [7.26, 0.28, 14.58], [5.45, 5.55, 14.72], [5.45, 1.9, 14.72], [7.26, 3.52, 14.87], [5.45, 2.09, 17.15], [7.26, 0.06, 17.3], [7.26, 3.71, 17.3], [5.45, 5.32, 17.44], [7.26, 3.9, 19.73], [5.45, 1.87, 19.87], [5.45, 5.52, 19.87], [7.26, 7.13, 20.02], [5.45, 5.71, 22.3], [7.26, 3.68, 22.44], [7.26, 0.03, 22.44], [5.45, 1.65, 22.59], [-0.0, 0.21, 24.89], [5.44, 5.53, 25.09], [5.43, 1.83, 24.99], [0.01, 3.51, 25.25], [5.35, 2.16, 27.16], [3.68, 0.13, 27.94], [3.58, 3.6, 27.52], [5.42, 5.39, 27.86], [2.06, 5.32, 53.73], [2.06, 1.8, 53.73], [4.41, 1.72, 52.59], [4.41, 5.39, 52.6], [1.32, 7.21, 52.39], [1.03, 3.56, 52.38], [6.19, 7.2, 51.82], [4.68, 3.56, 50.66], [2.58, 7.2, 50.26], [2.3, 3.56, 50.26], [6.11, 1.55, 49.61], [6.1, 5.57, 49.61], [1.43, 5.45, 49.03], [1.43, 1.66, 49.03], [5.07, 5.44, 47.15], [5.08, 1.67, 47.16], [2.46, 1.61, 46.59], [2.45, 5.5, 46.59], [5.99, 3.56, 45.93], [6.22, 7.2, 45.92], [1.07, 3.56, 45.36], [2.48, 7.2, 44.44], [4.59, 3.56, 43.89], [4.82, 7.2, 43.87], [1.09, 1.85, 43.21], [1.1, 5.26, 43.22], [5.73, 5.31, 42.65], [5.74, 1.8, 42.64], [2.1, 5.31, 40.73], [2.11, 1.8, 40.74], [4.73, 1.86, 40.17], [4.72, 5.26, 40.17], [1.19, 7.2, 39.51], [0.96, 3.55, 39.5], [6.11, 7.2, 38.94], [4.7, 3.56, 38.02], [2.59, 7.2, 37.46], [2.35, 3.56, 37.46], [6.09, 1.61, 36.8], [6.08, 5.5, 36.79], [1.44, 5.44, 36.23], [1.45, 1.67, 36.23], [4.98, 5.38, 34.39], [5.1, 1.56, 34.25], [2.45, 1.65, 33.72], [2.39, 5.72, 33.72], [6.03, 3.54, 33.14], [6.31, 7.01, 33.21], [1.13, 3.69, 32.66], [2.6, 7.19, 31.3], [4.83, 3.37, 30.92], [5.04, 7.1, 31.12], [1.77, 2.29, 30.33], [1.63, 5.05, 29.95], [5.93, 5.26, 29.66], [6.28, 1.61, 30.14]], "largest_force_eV_per_A": 0.017}, "notes_on_the_results": {"warnings": ["The comparison with measurements had no search of the whole zone, and took every spin–orbit shift from r²SCAN, so it doesn't test how the edges of Cd₂GeAs₄ are found here."]}, "run_times": ["structure search with the learned potential PET-MAD and D3 (128 atoms): 284 s on 16 vCPUs (AMD EPYC).", "r²SCAN+rVV10 potentials and edges of a bulk crystal in our DFT code (4 atoms): 7 s on 16 vCPUs (AMD EPYC).", "HSE06 band edges of a bulk crystal in our DFT code (4 atoms): 21 s on 16 vCPUs (AMD EPYC).", "r²SCAN+rVV10 potentials and edges of a bulk crystal in our DFT code (28 atoms): 20 s on 16 vCPUs (AMD EPYC).", "HSE06 band edges of a bulk crystal in our DFT code (28 atoms): 53 s on 60 vCPUs (AMD EPYC).", "r²SCAN+rVV10 relaxation of a slab in our DFT code, 3 runs (72 to 128 atoms): 798 to 4,104 s each on 16 vCPUs (AMD EPYC).", "r²SCAN+rVV10 single point of a slab in our DFT code, 2 runs (72 to 128 atoms): 467 to 4,134 s each on 16 vCPUs (AMD EPYC, Intel Xeon).", "r²SCAN+rVV10 relaxation of a slab in our DFT code (56 atoms): 52 s on 16 vCPUs (AMD EPYC).", "r²SCAN+rVV10 single point of a slab in our DFT code (56 atoms): 54 s on 16 vCPUs (AMD EPYC).", "HSE06 band edges of SrCeN₂, at listed points and over the zone, in our DFT code (4 atoms): 12 s on 16 vCPUs (AMD EPYC).", "HSE06 band edges of Cd₂GeAs₄, at listed points and over the zone, in our DFT code (28 atoms): 30 s on 16 vCPUs (AMD EPYC)."]}